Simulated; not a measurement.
{"formula": "YNi4Rh", "space_group": "Cmmm", "property": "Bader charges", "method": {"name": "r²SCAN, with Bader's analysis of the density", "program": "our DFT code", "known_error": "In our tests on over 100 crystals, our DFT code's and VASP's mean charges of an element differed by 0.01 e in the median, and by about 0.3 e at most, in perchlorates, where our DFT code's match a calculation with all the electrons."}, "notes": ["A Bader charge is not an oxidation state: in a salt it's usually smaller, and in an alloy it also counts how the atoms share the space.", "Our own script averages the atoms' charges, and gives any maximum of the density on a bond between two like atoms of a non-metal or metalloid to those atoms.", "Electrons between the atoms, as in an electride, count as an atom's unless the density has a maximum there.", "The remaining notes are on the crystal's structure and ground state.", "r²SCAN can give a metal moments that are too large, or that the real one lacks, and can choose the wrong order."], "structure": {"cell": {"a": 4.794, "b": 8.817, "c": 3.96}, "sites": [["Y", "2a", 0, 0, 0], ["Ni", "4f", 0.25, 0.25, 0.5], ["Ni", "4i", 0, 0.3212, 0], ["Rh", "2c", 0.5, 0, 0.5]], "relaxed_in": "r²SCAN", "starting_structure": "a guess, made by putting other elements into another crystal's structure, and relaxing or resizing it with learned potentials"}, "values": {"mean_charges_e": {"Y": 1.77, "Ni": -0.26, "Rh": -0.75}, "mean_basin_volumes_Å3": {"Y": 14.2, "Ni": 12.7, "Rh": 18.6}}, "ground_state": {"method": "r²SCAN", "program": "our DFT code", "energy_above_hull_meV_per_atom": 10, "magnetic_order": "ferromagnetic"}, "run_times": {"this_property": ["Our DFT code, r²SCAN single point with Bader charges (6 atoms, 1,152 k-points, spin-polarised): 24 s on 16 vCPUs (AMD EPYC)."]}}